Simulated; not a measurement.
{"series": "Adsorption of HNMe2 on anatase TiO₂(001)", "what_changes": "how the surface is ended", "about": "These values are gathered from the members' own records, and the series may have further members that aren't given here. A pair of members is compared in the methods that have both. The methods disagree on it if two put it in opposite orders, each by more than any stated margin, and it's otherwise too close to tell if one is within that margin. Signs are counted likewise. A percentage is null where the mean size is within the margin. Agreement between methods doesn't show that they're right.", "quantities": [{"quantity": "adsorption energy, in eV", "methods_and_checks": ["Plane-wave PAW DFT, with one adsorbate in a periodic slab's cell. A learned potential proposed the poses, r²SCAN+rVV10 relaxed the best, and the other functionals took its lowest structure, which they relaxed again on metals and left as it was elsewhere, so another form may be lower in them. Each value is for the lowest structure found in which the adsorbate stays whole, counted from the clean slab and the free adsorbate, and is negative for binding. A member that reacted in every start, or in effect in its lowest structure, is missing. Reactions weren't searched for and no barrier was calculated, so a member with no remark on a lower product may be only metastable too. Members can also differ in their cell, as each one's coverage shows, and unlike surfaces in their slab's thickness and in how fully they're ended."], "members": [{"member": "bare anatase TiO₂(001)", "note": "0.8 per nm²; N bonded to the surface's Ti at 2.12 Å, hydrogen-bonded, with 1 Ti–O bond of the slab opened; counted from a metastable form of the clean slab", "r²SCAN+rVV10": -2.07, "rev-vdW-DF2": -1.88, "RPBE-D3": -1.93, "HSE06-D3": -2.23, "ωB97M-V": -2.08}, {"member": "fluorinated anatase TiO₂(001), with 4.7 terminal F per nm²", "note": "0.8 per nm²; N bonded to the surface's Ti at 2.18 Å; its class is unchecked against measurements", "r²SCAN+rVV10": -1.63, "rev-vdW-DF2": -1.38, "RPBE-D3": -1.29, "HSE06-D3": -1.44, "ωB97M-V": -1.61}, {"member": "hydroxylated anatase TiO₂(001), with 4.7 terminal OH per nm²", "note": "0.8 per nm²; N bonded to the surface's Ti at 2.26 Å; the search also met a lower product of a reaction, at -1.39 eV in r²SCAN+rVV10; its class is unchecked against measurements", "r²SCAN+rVV10": -1.17, "rev-vdW-DF2": -1.01, "RPBE-D3": -1.03, "HSE06-D3": -1.17, "ωB97M-V": -1.19}], "agreement": {"margin": 0.05, "all methods": {"on_each_member's_sign": {"agree": 3, "disagree": 0}, "on_each_pair's_order": {"agree": 3, "disagree": 0}}, "rev-vdW-DF2 against r²SCAN+rVV10": {"on_each_member's_sign": {"agree": 3, "disagree": 0}, "on_each_pair's_order": {"agree": 3, "disagree": 0}, "mean_difference": 0.2, "mean_absolute_difference_as_percent_of_the_mean_size": 12.3, "mean_absolute_difference_in_changes_between_members_as_percent_of_their_mean_size": 10.0}, "RPBE-D3 against r²SCAN+rVV10": {"on_each_member's_sign": {"agree": 3, "disagree": 0}, "on_each_pair's_order": {"agree": 3, "disagree": 0}, "mean_difference": 0.207, "mean_absolute_difference_as_percent_of_the_mean_size": 12.7, "mean_absolute_difference_in_changes_between_members_as_percent_of_their_mean_size": 22.2}, "HSE06-D3 against r²SCAN+rVV10": {"on_each_member's_sign": {"agree": 3, "disagree": 0}, "on_each_pair's_order": {"agree": 3, "disagree": 0}, "mean_difference": 0.01, "mean_absolute_difference_as_percent_of_the_mean_size": 7.2, "mean_absolute_difference_in_changes_between_members_as_percent_of_their_mean_size": 38.9}, "ωB97M-V against r²SCAN+rVV10": {"on_each_member's_sign": {"agree": 3, "disagree": 0}, "on_each_pair's_order": {"agree": 3, "disagree": 0}, "mean_difference": -0.00333, "mean_absolute_difference_as_percent_of_the_mean_size": 1.0, "mean_absolute_difference_in_changes_between_members_as_percent_of_their_mean_size": 4.4}}}]}